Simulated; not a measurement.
{"formula": "KCmSiSe4", "space_group": "P2_1", "property": "Bader charges", "method": {"name": "r²SCAN+rVV10, with Bader's analysis of the density", "program": "our DFT code", "known_error": "In our tests on over 100 crystals, our DFT code's and VASP's mean charges of an element differed by 0.01 e in the median, and by about 0.3 e at most, in perchlorates, where our DFT code's match a calculation with all the electrons."}, "notes": ["A Bader charge is not an oxidation state: in a salt it's usually smaller, and in an alloy it also counts how the atoms share the space.", "Our own script averages the atoms' charges, and gives any maximum of the density on a bond between two like atoms of a non-metal or metalloid to those atoms.", "The values leave out spin–orbit coupling.", "The remaining notes are on the crystal's structure and ground state.", "Nearly all the compounds of Cm from which the hull is built are copies of like elements' compounds, so a missing competing phase is likelier than usual.", "The gap in r²SCAN+rVV10 is typically 20 to 30% too narrow, by our tests.", "With spin–orbit coupling a gap in r²SCAN+rVV10 is usually too narrow, so it needn't be nearer the real one than the gap without.", "r²SCAN+rVV10 can choose the wrong magnetic order, or give one to a crystal that really has none."], "caution": "The crystal's structure or ground state is in some doubt; see the notes after the results.", "structure": {"cell": {"a": 6.702, "b": 6.941, "c": 8.831, "beta": 108.01}, "sites": [["K", "2a", 0.2396, 0, 0.4366], ["Cm", "2a", 0.2693, 0.0118, 0.9476], ["Si", "2a", 0.284, 0.4768, 0.182], ["Se", "2a", 0.0829, 0.4269, 0.9261], ["Se", "2a", 0.0876, 0.4756, 0.3465], ["Se", "2a", 0.4705, 0.739, 0.7684], ["Se", "2a", 0.4854, 0.7468, 0.216]], "relaxed_in": "r²SCAN+rVV10", "starting_structure": "a guess, made by putting other elements into another crystal's structure, with its cell estimated from like compounds, by learned potentials and a fit to DFT's volumes"}, "values": {"mean_charges_e": {"K": 0.84, "Cm": 1.8, "Si": 2.26, "Se": -1.23}, "mean_basin_volumes_Å3": {"K": 22.0, "Cm": 20.6, "Si": 7.7, "Se": 36.3}}, "ground_state": {"method": "r²SCAN+rVV10", "program": "our DFT code", "energy_above_hull_meV_per_atom": 0, "magnetic_order": "antiferromagnetic"}, "notes_on_the_results": {"notes": ["The remaining notes are on the crystal's structure and ground state.", "The ground state's band edges weren't searched for again with spin–orbit coupling, so its gap with that may be too wide."]}, "run_times": {"this_property": ["Our DFT code, r²SCAN+rVV10 single point with Bader charges (28 atoms, 60 k-points, spin-polarised): 3.0 min on 16 vCPUs (Intel Xeon)."]}}